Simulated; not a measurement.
{"series": "Paramagnetic pairs with La on a site of Al in α-Al₂O₃, at the charge +1", "what_changes": "its partner (a small v is a vacancy)", "about": "These values are gathered from the members' own records, and the series may have further members that aren't given here. A pair of members is compared in the methods that have both. The methods disagree on it if two put it in opposite orders, each by more than any stated margin, and it's otherwise too close to tell if one is within that margin. Signs are counted likewise. A percentage is null where the mean size is within the margin. Agreement between methods doesn't show that they're right.", "quantities": [{"quantity": "the principal hyperfine coupling of ²⁷Al, for the shell and along the axis where it's largest in HSE06, in MHz", "methods_and_checks": ["These are calculated by DFT in VASP, in HSE06, a dielectric-dependent PBE0, r²SCAN and PBEsol, all at HSE06's static structure, with no spin–orbit coupling. Even in the hybrids, a small isotropic part can be off by tens of per cent or more for that reason, as each record's tests on radicals show. Each cell has one k-point. For the same spin density a coupling goes as 1/S. Against measured couplings, HSE06's median error in size was 7% for nuclei other than transition-metal guests' own, which passed our check, and 39% for those, which missed it: d³ and d⁵ ions were too small, and the d⁷ and d⁸ ions of Co, Ni and Cu too large."], "members": [{"member": "C_O, S = 1/2", "note": "never the lowest charge", "HSE06": 101.0, "DD-PBE0": 102.0, "r²SCAN": 96.6, "PBEsol": 96.0}, {"member": "Ga_Al, S = 1/2", "HSE06": -15.2, "DD-PBE0": -15.8, "r²SCAN": -13.7, "PBEsol": -9.87}, {"member": "La_Al, S = 1/2", "HSE06": -15.9, "DD-PBE0": -17.1, "r²SCAN": -13.7, "PBEsol": -12.6}, {"member": "O_i, S = 1/2", "HSE06": -17.7, "DD-PBE0": -18.8, "r²SCAN": -16.1, "PBEsol": -11.9}, {"member": "Y_Al, S = 1/2", "HSE06": -15.5, "DD-PBE0": -16.6, "r²SCAN": -13.4, "PBEsol": -12.6}, {"member": "v_O, S = 1/2", "HSE06": 276.0, "DD-PBE0": 274.0, "r²SCAN": 282.0, "PBEsol": 285.0}], "agreement": {"margin": 1.0, "all methods": {"on_each_member's_sign": {"agree": 6, "disagree": 0}, "on_each_pair's_order": {"agree": 10, "disagree": 0, "too_close_to_tell": 5}}, "DD-PBE0 against HSE06": {"on_each_member's_sign": {"agree": 6, "disagree": 0}, "on_each_pair's_order": {"agree": 12, "disagree": 0, "too_close_to_tell": 3}, "mean_difference": -0.833, "mean_absolute_difference_as_percent_of_the_mean_size": 1.6, "mean_absolute_difference_in_changes_between_members_as_percent_of_their_mean_size": 0.9}, "r²SCAN against HSE06": {"on_each_member's_sign": {"agree": 6, "disagree": 0}, "on_each_pair's_order": {"agree": 12, "disagree": 0, "too_close_to_tell": 3}, "mean_difference": 1.5, "mean_absolute_difference_as_percent_of_the_mean_size": 4.0, "mean_absolute_difference_in_changes_between_members_as_percent_of_their_mean_size": 3.0}, "PBEsol against HSE06": {"on_each_member's_sign": {"agree": 6, "disagree": 0}, "on_each_pair's_order": {"agree": 10, "disagree": 0, "too_close_to_tell": 5}, "mean_difference": 3.55, "mean_absolute_difference_as_percent_of_the_mean_size": 7.1, "mean_absolute_difference_in_changes_between_members_as_percent_of_their_mean_size": 4.4}}}, {"quantity": "the principal hyperfine coupling of ¹⁷O, for the shell and along the axis where it's largest in HSE06, in MHz", "methods_and_checks": ["These are calculated by DFT in VASP, in HSE06, a dielectric-dependent PBE0, r²SCAN and PBEsol, all at HSE06's static structure, with no spin–orbit coupling. Even in the hybrids, a small isotropic part can be off by tens of per cent or more for that reason, as each record's tests on radicals show. Each cell has one k-point. For the same spin density a coupling goes as 1/S. Against measured couplings, HSE06's median error in size was 7% for nuclei other than transition-metal guests' own, which passed our check, and 39% for those, which missed it: d³ and d⁵ ions were too small, and the d⁷ and d⁸ ions of Co, Ni and Cu too large."], "members": [{"member": "C_O, S = 1/2", "note": "never the lowest charge", "HSE06": -131.0, "DD-PBE0": -132.0, "r²SCAN": -135.0, "PBEsol": -123.0}, {"member": "Ga_Al, S = 1/2", "HSE06": -245.0, "DD-PBE0": -263.0, "r²SCAN": -242.0, "PBEsol": -168.0}, {"member": "La_Al, S = 1/2", "HSE06": -219.0, "DD-PBE0": -234.0, "r²SCAN": -214.0, "PBEsol": -154.0}, {"member": "O_i, S = 1/2", "HSE06": -224.0, "DD-PBE0": -242.0, "r²SCAN": -221.0, "PBEsol": -158.0}, {"member": "Y_Al, S = 1/2", "HSE06": -218.0, "DD-PBE0": -232.0, "r²SCAN": -214.0, "PBEsol": -156.0}, {"member": "v_O, S = 1/2", "HSE06": -66.9, "DD-PBE0": -67.7, "r²SCAN": -71.3, "PBEsol": -64.1}], "agreement": {"margin": 1.0, "all methods": {"on_each_member's_sign": {"agree": 6, "disagree": 0}, "on_each_pair's_order": {"agree": 14, "disagree": 1}}, "DD-PBE0 against HSE06": {"on_each_member's_sign": {"agree": 6, "disagree": 0}, "on_each_pair's_order": {"agree": 14, "disagree": 0, "too_close_to_tell": 1}, "mean_difference": -11.1, "mean_absolute_difference_as_percent_of_the_mean_size": 6.1, "mean_absolute_difference_in_changes_between_members_as_percent_of_their_mean_size": 11.8}, "r²SCAN against HSE06": {"on_each_member's_sign": {"agree": 6, "disagree": 0}, "on_each_pair's_order": {"agree": 14, "disagree": 0, "too_close_to_tell": 1}, "mean_difference": 1.1, "mean_absolute_difference_as_percent_of_the_mean_size": 2.1, "mean_absolute_difference_in_changes_between_members_as_percent_of_their_mean_size": 6.1}, "PBEsol against HSE06": {"on_each_member's_sign": {"agree": 6, "disagree": 0}, "on_each_pair's_order": {"agree": 14, "disagree": 0, "too_close_to_tell": 1}, "mean_difference": 46.8, "mean_absolute_difference_as_percent_of_the_mean_size": 25.4, "mean_absolute_difference_in_changes_between_members_as_percent_of_their_mean_size": 46.8}}}]}